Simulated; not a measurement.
{"material": "Im-3m Ta(110) on Cmce P(010)", "family": "metals on semiconductors and insulators", "design": {"substrate": "P", "film": "Ta", "fit": 1}, "method": "One abrupt interface between two stoichiometric slabs in vacuum, at 0 K, with the film strained to the substrate. Indices are on the axes of each space group's standard setting. Each crystal was relaxed beforehand in r²SCAN+rVV10 in VASP. The learned potential PET-MAD ranked its faces and endings, and with D3 chose the arrangement, and but for magnetic metals and some other magnets set the film's thinning and inner displacements and each slab's far face, which DFT holds as they are. r²SCAN+rVV10 in our DFT code (PAW, 480 eV, dipole correction) relaxed up to 6 Å on each side of the interface, and the same atoms of each slab alone, for up to three pairs of endings. The values are those of the pair with the highest work of separation less the cost of its two cuts, which is the potential's less what the bare slabs gain in DFT. Band edges are those of the unstrained bulk crystals in HSE06, plus any spin–orbit shift from r²SCAN in VASP, lined up by the atoms' potentials in each slab's middle, and followed to the interface along any field there.", "check_against_measurements": {"summary": "The barriers were compared with published measurements on 249 pairs, whatever face was measured and with a pair's two barriers related by its measured gap, and were 0.45 eV off for electrons and 0.53 for holes (root mean square), with the largest misses on wide gaps. Their differences between two substrates under one metal beat predicting none, though for electrons only narrowly without the gaps of over 5 eV, but those between two metals on one substrate didn't: they were 0.44 eV off against 0.38, though 70% of those measured at 0.2 eV or more had the right sign. The works were compared with those of 62 pairs, mostly from liquid drops on ceramics or glass and then raised by 28% (the median by which the solid metals' calculated surface energies exceed their liquids' measured surface tensions), and were 0.76 J/m² too high on average, most of all on nitrides, SiC and diamond, and their differences were worse than predicting none (1.04 against 0.54 J/m²). The dipole is unchecked. Where two metals' barriers were calculated to differ by 0.65 eV or more, the measured difference was typically a third of that, so a ranking of metals is the calculation's, and may not hold in real contacts. The 25 electron barriers that were calculated at 0.6 eV or less, with 1.5 eV or more for holes, were 0.5 eV too low on average. About a fifth of the library was added after this comparison: most of its magnets, ordered alloys and semimetals, every crystal of over 24 atoms, and those with Pr, Nd or a noble gas. Eleven electron barriers with those metals, seven of them Cr's, were then 0.77 eV off, or 0.43 without Cr on BN, which was 2.2 eV too low. Three more were stopped unfinished.", "properties": {"electron barrier": {"bar": "missed, with an error in a change of substrate of 0.63 eV, against a bar of 0.40 and 1.31 for predicting no change", "least_change_taken_as_resolved": "0.65 eV"}, "hole barrier": {"bar": "missed, with an error in a change of substrate of 0.80 eV, against a bar of 0.40 and 1.71 for predicting no change", "least_change_taken_as_resolved": "0.8 eV"}}, "failed": {"a barrier's change between two metals on one substrate": "an error of 0.44 eV, against a bar of 0.40 and 0.38 for predicting no change", "work of separation": "an error in a change of 1.04 J/m², against a bar of 0.45 and 0.54 for predicting no change"}}, "known_limit": "Against measurements of liquid metals on crystals with a gap, this method's works of separation did worse than predicting no change. They are those of ideal, clean faces, and can be many times the measured ones, above all on diamond, SiC and nitrides. Our DFT code often warns that a k-mesh, which is shifted off Γ, lacks the crystal's symmetry. For 107 bulk crystals with that warning, the HSE06 gaps were within 0.1 eV of VASP's. Its effect on the slabs is untested.", "warnings": ["Nothing tests how far the two crystals would react in time, or whether this interface could be grown. Other faces, endings or oxygen contents can give very different values."], "caution": "Some of these results are doubtful; see the notes after them.", "substrate": {"formula": "P", "space_group": "Cmce", "lattice_lengths_A": [3.287, 10.659, 4.484], "face": "(010)", "cells_in_the_ending": 1, "outer_planes_before_relaxing": "P₂, P₂ at 2.1 Å", "hse06_gap_eV": 0.39, "r2scan_rvv10_gap_without_spin_orbit_coupling_eV": 0.01, "spin_orbit_coupling_included": false, "bare_ionisation_energy_eV": 4.67, "bare_electron_affinity_eV": 4.27}, "film": {"formula": "Ta", "space_group": "Im-3m", "lattice_lengths_A": [3.294, 3.294, 3.294], "face": "(110)", "cells_in_the_ending": 1, "outer_planes_before_relaxing": "Ta, Ta at 2.3 Å", "note": "The lattice lengths are the unstrained crystal's, and the bare levels the strained film's.", "bare_work_function_eV": 4.98}, "fit": "2 cells of Ta(110) on 1 of P(010), with [001] along [100], in 14.7 Å² and 30 atoms; the film is strained by −0.2% and −3.8% in the plane and +2.1% along its normal", "values": {"electron_barrier_eV": -0.05, "hole_barrier_eV": 0.44, "work_of_separation_J_per_m2": 3.22, "shortest_distance_across_A": 2.44, "interface_dipole_eV": 0.76}, "standard_errors": {"electron_barrier_eV": 0.2, "hole_barrier_eV": 0.2, "interface_dipole_eV": 0.2}, "definitions": {"electron_barrier_eV": "The substrate's conduction edge less the Fermi level.", "hole_barrier_eV": "The Fermi level less the substrate's valence edge.", "work_of_separation_J_per_m2": "The energy to part the interface into two relaxed slabs, with the film still strained.", "shortest_distance_across_A": "The shortest distance between an atom of the substrate and one of the film.", "interface_dipole_eV": "How far joining raises the film's levels against the substrate's, from where a common vacuum level puts them.", "standard_errors": "Rough allowances for tied endings, a field in a slab, charge in r²SCAN's bands or a semimetal's gap on the k-mesh. They aren't statistical, and leave out the method's own error."}, "search": ["the learned potential PET-MAD, with D3's dispersion, relaxed 32 placings, and has a work of separation of 3.74 J/m² for this one", "P ends, before relaxing and in one cell of its face, in P₂, P₂ at 2.1 Å"], "other_endings": [], "bonding": "shortest distance across 2.44 Å (Ta–P, the film's atom first); contacts within 1.17 times their covalent radii and 0.7 Å of both atoms' shortest: Ta–P 47.5 per nm² at 2.44–3.06 Å", "structure": {"cell_A": [[3.287, 0.0, 0.0], [0.0, 4.484, 0.0], [0.0, 0.0, 48.0]], "symbols": "P P P P P P P P P P P P P P P P P P P P Ta Ta Ta Ta Ta Ta Ta Ta Ta Ta", "substrate_atoms": 20, "positions_from_the_learned_potential_A": [[1.64, 1.89, 6.75], [3.28, 0.44, 6.74], [1.64, 2.67, 8.84], [3.28, 4.14, 8.83], [0.0, 1.85, 12.05], [1.64, 0.39, 12.05], [0.0, 2.63, 14.17], [1.64, 4.1, 14.17], [1.64, 1.85, 17.38], [0.0, 0.39, 17.38], [1.64, 2.63, 19.49], [0.0, 4.1, 19.49], [0.0, 1.85, 22.71], [1.64, 0.39, 22.71], [0.0, 2.63, 24.82], [1.64, 4.1, 24.82], [1.66, 1.83, 27.9], [0.01, 0.31, 27.95], [1.66, 2.24, 30.08], [0.02, 0.04, 30.14], [0.01, 2.67, 41.26], [1.66, 2.67, 39.01], [0.02, 2.67, 36.61], [1.66, 2.67, 34.24], [0.02, 2.67, 31.85], [1.66, 0.43, 41.26], [0.02, 0.43, 39.01], [1.66, 0.43, 36.61], [0.02, 0.42, 34.25], [1.66, 0.44, 31.89]], "relaxed_positions_A": [[1.64, 1.89, 6.75], [3.28, 0.44, 6.74], [1.64, 2.67, 8.84], [3.28, 4.14, 8.83], [0.0, 1.85, 12.05], [1.64, 0.39, 12.05], [0.0, 2.63, 14.17], [1.64, 4.1, 14.17], [1.64, 1.85, 17.38], [0.0, 0.39, 17.38], [1.64, 2.63, 19.49], [0.0, 4.1, 19.49], [0.0, 1.85, 22.71], [1.64, 0.39, 22.71], [0.0, 2.63, 24.82], [1.64, 4.1, 24.82], [1.66, 1.85, 27.94], [0.01, 0.31, 27.97], [1.66, 2.25, 30.09], [0.01, 0.07, 30.16], [0.01, 2.7, 41.29], [1.66, 2.7, 39.03], [0.01, 2.7, 36.63], [1.66, 2.67, 34.26], [0.01, 2.6, 31.87], [1.65, 0.46, 41.29], [0.01, 0.46, 39.03], [1.66, 0.46, 36.63], [0.01, 0.42, 34.28], [1.66, 0.38, 31.93]], "largest_force_eV_per_A": 0.025}, "notes_on_the_results": {"warnings": ["r²SCAN all but closes P's gap, so its edges are less sure.", "The Fermi level has reached r²SCAN's own conduction band, whose carriers hold it back, so the barriers are less sure. The edges are read just behind the relaxed atoms.", "A negative barrier's size isn't reliable, since the edges were corrected after the charge had settled, and the k-mesh misses the band's extremum. It means that there is little or no barrier, and that the other is about the gap."]}, "run_times": ["structure search with the learned potential PET-MAD and D3 (30 atoms): 74 s on 16 vCPUs (AMD EPYC).", "r²SCAN+rVV10 potentials and edges of a bulk crystal in our DFT code (4 atoms): 6 s on 16 vCPUs (AMD EPYC).", "HSE06 band edges of a bulk crystal in our DFT code (4 atoms): 7 s on 16 vCPUs (AMD EPYC).", "r²SCAN+rVV10 relaxation of a slab in our DFT code, 3 runs (10 to 30 atoms): 25 to 50 s each on 16 vCPUs (AMD EPYC, Intel Xeon).", "r²SCAN+rVV10 single point of a slab in our DFT code, 3 runs (10 to 30 atoms): 10 to 38 s each on 16 vCPUs (AMD EPYC)."]}